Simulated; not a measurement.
{"material": "Pnma YScO₃(110) on P-3m1 GeSb₄Te₇(0001)", "family": "junctions of semiconductors and insulators", "design": {"substrate": "GeSb4Te7", "film": "YScO3", "fit": 1}, "method": "Our DFT code. r²SCAN+rVV10 with PAW at 480 eV and a dipole correction, on two stoichiometric slabs that meet at one interface, in vacuum. A metal's slab is about 12 Å thick, and another's about 18 to 22 Å, or less in the densest crystals. The learned potential PET-MAD, with D3, thins the strained film, relaxes each slab's far face, and searches the placings of a few stored endings. It moves a magnetic metal, and some other magnets, only as a whole, and those thin as a usual metal does. For up to three pairs of endings, DFT then relaxes up to 6 Å on each side of the interface, with the rest of the film rigid, and the same atoms of each slab alone. The values are those of the pair with the highest work of separation less the cost of its two cuts, which is the potential's less what the bare slabs gain in DFT. Band edges are the unstrained bulk crystals' in HSE06, plus spin–orbit shifts from r²SCAN in VASP where an element is as heavy as Cu (in a magnet, only with Se, Br, Te or I). They are lined up by the atoms' potentials in each slab's middle, and followed to the interface along any field there. Where a metal's carriers enter r²SCAN's own bands, they are read just behind the relaxed atoms. The crystals were relaxed once beforehand in VASP's r²SCAN+rVV10, and PET-MAD ranked their faces.", "check_against_measurements": {"summary": "The valence offsets were compared with published measurements on 103 pairs, whatever face was measured, and the conduction offsets on 40, many of them derived from measured gaps. They were 0.91 and 0.93 eV off (root mean square). Half of the valence offsets were within 0.38 eV, but 19 missed by over 1 eV, and the worst by 3.9 eV. Sorted afterwards, those with a face that is said to be made neutral by a partly filled plane, or with a warning of a field, did no better than predicting no change, and those with a gap of over 6 eV were about 1.2 eV off. The work and the dipole are unchecked. About a fifth of the library was added after this comparison: most of its magnets, ordered alloys and semimetals, every crystal of over 24 atoms, and those with Pr, Nd or a noble gas.", "properties": {"valence offset": {"bar": "missed, with a mean error in a change of 0.92 eV, against a bar of 0.35 and 1.76 for predicting no change", "least_change_taken_as_resolved": "0.95 eV"}, "conduction offset": {"bar": "missed, with a mean error in a change of 0.70 eV, against a bar of 0.35 and 1.42 for predicting no change", "least_change_taken_as_resolved": "0.95 eV"}}}, "no_result": "The band edges of bulk GeSb₄Te₇ couldn't be calculated, so no DFT was run on the interface. The electrons did not reach self-consistency.", "run_times": ["r²SCAN+rVV10 potentials and edges of a bulk crystal in our DFT code, 2 runs (12 to 20 atoms): 13 to 17 s each on 16 vCPUs (AMD EPYC).", "HSE06 band edges of a bulk crystal in our DFT code (12 atoms): 36 s on 16 vCPUs (AMD EPYC).", "HSE06 band edges of a bulk crystal in our DFT code (20 atoms): 14 s on 60 vCPUs (AMD EPYC).", "structure search with the learned potential PET-MAD and D3 (244 atoms): 984 s on 16 vCPUs (AMD EPYC)."]}